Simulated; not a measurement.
{"formula": "Tl3CmS3", "space_group": "P2_1/m", "property": "Bader charges", "method": {"name": "r²SCAN+rVV10, with Bader's analysis of the density", "program": "our DFT code", "known_error": "In our tests on over 100 crystals, our DFT code's and VASP's mean charges of an element differed by 0.01 e in the median, and by about 0.3 e at most, in perchlorates, where our DFT code's match a calculation with all the electrons."}, "notes": ["Sites are numbered by element in the order of the structure's list, and are given only where an element's atoms differ by 0.05 e or more.", "A Bader charge is not an oxidation state: in a salt it's usually smaller, and in an alloy it also counts how the atoms share the space.", "Our own script averages the atoms' charges, and gives any maximum of the density on a bond between two like atoms of a non-metal or metalloid to those atoms.", "The values leave out spin–orbit coupling.", "The remaining notes are on the crystal's structure and ground state.", "Nearly all the compounds of Cm from which the hull is built are copies of like elements' compounds, so a missing competing phase is likelier than usual.", "A non-collinear magnetic order, of which none was calculated, may be lower.", "The gap in r²SCAN+rVV10 is typically 20 to 30% too narrow, by our tests.", "With spin–orbit coupling a gap in r²SCAN+rVV10 is usually too narrow, so it needn't be nearer the real one than the gap without.", "r²SCAN+rVV10 can choose the wrong magnetic order, or give one to a crystal that really has none."], "caution": "The crystal's structure or ground state is in some doubt; see the notes after the results.", "values": {"mean_charges_e": {"Tl": 0.53, "Cm": 1.83, "S": -1.14}, "charges_of_unlike_sites_e": {"Tl1": 0.56, "Tl2": 0.49, "Tl3": 0.53, "S1": -1.14, "S2": -1.06, "S3": -1.21}, "mean_basin_volumes_Å3": {"Tl": 34.0, "Cm": 19.3, "S": 27.5}}, "structure": {"cell": {"a": 8.581, "b": 4.082, "c": 11.753, "beta": 96.96}, "sites": [["Tl", "2e", 0.1058, 0.25, 0.3524], ["Tl", "2e", 0.1785, 0.25, 0.8552], ["Tl", "2e", 0.665, 0.25, 0.8834], ["Cm", "2e", 0.6124, 0.25, 0.3825], ["S", "2e", 0.1665, 0.25, 0.6033], ["S", "2e", 0.5794, 0.25, 0.146], ["S", "2e", 0.6119, 0.25, 0.6202]], "relaxed_in": "r²SCAN+rVV10", "starting_structure": "a guess, made by putting other elements into another crystal's structure, with its cell estimated from like compounds, by learned potentials and a fit to DFT's volumes"}, "ground_state": {"method": "r²SCAN+rVV10", "program": "our DFT code", "energy_above_hull_meV_per_atom": 0, "magnetic_order": "antiferromagnetic"}, "notes_on_the_results": {"notes": ["The remaining notes are on the crystal's structure and ground state.", "The ground state's band edges weren't searched for again with spin–orbit coupling, so its gap with that may be too wide."]}, "run_times": {"this_property": ["Our DFT code, r²SCAN+rVV10 single point with Bader charges (28 atoms, 60 k-points, spin-polarised): 3.8 min on 16 vCPUs (Intel Xeon)."]}}